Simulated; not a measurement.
{"reaction": "Ru(cod)(CO)2 + CH3CH2I → Ru(C2H5)(cod)I(CO)2", "what": "Oxidative addition in the gas: the metal inserts into the C–I bond of CH3CH2I.", "abbreviations": {"cod": "1,5-cyclooctadiene, C8H12"}, "about": "One reaction of two uncharged molecules in the gas. The first is a precursor for atomic layer or chemical vapour deposition, a fragment of one or the product of its earlier exchanges, and the other a co-reactant, etchant, by-product or radical that it may meet. Such reactions run where doses overlap, and are only analogues of those on a surface. The reaction was listed by rule, so the same pair may react faster in another way, and its molecules may never have been made. Each is taken as a monomer, though some, such as BH3 and many of Al's, dimerise. Formulas show which atoms are joined, and no multiple bonds.", "method": {"program": "PySCF 2.15.1, in Gaussian basis sets with density fitting. Elements beyond Kr have scalar-relativistic core potentials, and lighter ones no relativity.", "search": "The learned potential OrbMol-v2 searched each molecule's shapes, conformers and spins. It sought the path from random guesses with the bonds half made, and by drawing the free molecules together, and followed each saddle down on both sides. Isomers of one complex are taken to interconvert freely.", "structures": "The lowest few forms of each molecule and the lowest path's saddles were relaxed in ωB97X-D3(BJ), in def2-TZVP with def2-SVP on C and H. So were that path's intermediates, and the reactants' complex and the deepest one where the potential binds them by over 34 kJ/mol, in one whole spin. That functional also gave the harmonic vibrations (by finite differences), the dipoles, the Mayer bond orders and the Hirshfeld charges, whose free atoms are spherical, spin-restricted Hartree–Fock ones.", "energies": "Single points on those structures in def2-TZVPD, with no counterpoise correction. ωB97M-V is the main method, and each molecule has the spin that is lowest in it. Open shells are unrestricted, and so is a singlet saddle, pair's complex or molecule with a partly filled d shell, where ωB97X-D3(BJ) finds that lower. Those states were tested for stability only in that functional, from which the others start. The d⁰ molecules of Cr, Ru and Os were tested too, unless a doubt says otherwise, but are taken as open shells only where all four functionals prefer that by 8 kJ/mol or more, since exact exchange favours it. Other singlet molecules are restricted and untested. r²SCAN has no exact exchange, and usually puts barriers too low. Spin–orbit coupling is left out, but for the levels of free O, OH and halogen atoms, which are from separate first-order PBE0 runs in our DFT code.", "thermal_terms": "Ideal gases at 1 bar, of rigid rotors with unscaled harmonic vibrations, each in one conformer. The entropy of modes under about 100 cm⁻¹ is damped by Grimme's formula. All the methods share these terms.", "rates": "Transition-state theory from the free reactants over each saddle, with Eckart's tunnelling. That is in series with their meeting, as hard spheres 5 Å across, and with the products' parting, by detailed balance with such a meeting (or for a single product, with its falling apart at kT/h). They're forward rates, in the limit of high pressure, with any complex in a steady state. An error of 10 kJ/mol changes one eightfold at 300 °C. The shared entropies' error can be tenfold too, and isn't in the spread."}, "known_errors": ["Against measurements on small molecules, ωB97M-V missed three of our five marks. Its reaction enthalpies are off by 7 kJ/mol on average (8%) in 27 cases with no transition metal, which passed, and by 20 (24%) in 14 with one, which missed. Its 16 rates of abstraction are off threefold on average, which passed. Its 12 other rates are off twentyfold, and their changes between like cases by 106%, which missed. The worst are its only two of transition metals: Ti(NMe2)4 with NH3 is ten million times too slow, for no known reason, and Fe(CO)4 with H2, which changes spin, 20,000 times too fast. Its 20 activation energies are off by 7 kJ/mol (42%), which missed. In that order CCSD(T), which lacks that Ti case, is off by 6%, 16%, elevenfold, eightfold and 21%. Four more cases have no calculated rate. Nearly all the rates are of silanes and germanes, and none is of Mo, W, Ru, Rh or Ir, nor of an exchange between centres, a silylation, an addition to an oxo or a transfer of O.", "In 47 random cases with a rate, most of them small, a separate search from other random starts gave one over ten times higher in 1 (2%), by 300,000 times, and over ten times lower in 2.", "DFT refines only the potential's lowest saddle for a stage, unless that fails. "], "molecules": {"Ru(cod)(CO)2": {"spin": "singlet", "charges_e": ["Ru +0.24"], "dipole_D": 3.51, "symmetry_number": 1}, "CH3CH2I": {"spin": "singlet", "reacting_bonds": ["C–I 2.13 Å, order 1.03"], "charges_e": ["C -0.08"], "dipole_D": 1.91, "symmetry_number": 1}, "Ru(C2H5)(cod)I(CO)2": {"spin": "singlet", "reacting_bonds": ["Ru–C 2.14 Å, order 0.92", "Ru–I 2.74 Å, order 0.80"], "charges_e": ["Ru +0.32"], "dipole_D": 6.4, "symmetry_number": 1}}, "the_parted_bond_in_the_product": "C–I 3.31 Å, order 0.00", "reaction_enthalpy_at_298_K_kJ_mol": {"ωB97M-V": -153.1, "PW6B95-D3(BJ)": -136.5, "PBE0-D3(BJ)": -133.0, "r²SCAN-D4": -127.4, "range": "25.7 kJ/mol, 19% of their mean size", "signs": "agree"}, "of_which_zero_point_kJ_mol": 9.0, "reaction_entropy_at_298_K_J_mol_K": -196.9, "ωB97M-V_reaction_free_energy_at_1_bar_kJ_mol": {"100 °C": -79.3, "200 °C": -59.3, "300 °C": -39.5, "400 °C": -19.8}, "paths": [{"whole_spin": "singlet", "tries": 176, "path": "The lowest found. A lower one may exist.", "stages": [{"saddle_between": "the reactants' complex and the product, by descents on the potential, whose saddle is like this one", "imaginary_mode_cm-1": "513i", "enthalpy_over_the_free_reactants_at_298_K_kJ_mol": {"ωB97M-V": 60.9, "PW6B95-D3(BJ)": 57.0, "PBE0-D3(BJ)": 57.7, "r²SCAN-D4": 56.4, "range": "4.5 kJ/mol, 8% of their mean size", "signs": "agree"}, "of_which_zero_point_kJ_mol": 1.8, "entropy_at_298_K_J_mol_K": -196.0, "parting": ["C–I 2.50 Å, order 0.61"], "forming": ["Ru–C 2.78 Å, order 0.30", "Ru–I 2.77 Å, order 0.57"], "charge_on_the_first_reactants_atoms_e": 0.01, "structure_Å": "Ru 0.00 0.00 0.00; C -1.55 1.34 0.74; H -2.40 1.44 0.05; C -0.37 2.06 0.37; H -0.44 2.62 -0.56; C 0.58 2.69 1.39; H 0.00 3.05 2.26; H 1.02 3.60 0.95; C 1.73 1.77 1.86; H 2.05 2.04 2.88; H 2.61 1.94 1.22; C 1.38 0.30 1.80; H 2.21 -0.40 1.67; C 0.18 -0.22 2.26; H 0.15 -1.31 2.41; C -0.84 0.59 3.05; H -0.33 1.43 3.54; H -1.23 -0.04 3.87; C -1.99 1.08 2.17; H -2.79 0.31 2.15; H -2.47 1.98 2.60; C 1.67 0.34 -0.90; O 2.61 0.70 -1.45; C -0.96 -0.02 -1.61; O -1.57 -0.02 -2.58; C -2.64 -2.80 -0.50; H -2.30 -3.84 -0.56; H -2.58 -2.36 -1.50; H -3.70 -2.78 -0.19; C -1.86 -2.00 0.52; H -1.71 -2.49 1.48; H -2.25 -1.00 0.64; I 0.45 -2.73 -0.12"}], "lowest_complexes_found": [{"what": "the reactants' complex", "enthalpy_over_the_free_reactants_at_298_K_kJ_mol": {"ωB97M-V": -70.6, "PW6B95-D3(BJ)": -61.7, "PBE0-D3(BJ)": -69.9, "r²SCAN-D4": -60.2, "range": "10.4 kJ/mol, 16% of their mean size", "signs": "agree"}, "entropy_at_298_K_J_mol_K": -183.3, "parting": ["C–I 2.13 Å, order 1.00"], "forming": ["Ru–C 3.79 Å, order 0.00", "Ru–I 2.67 Å, order 0.57"], "charge_on_the_first_reactants_atoms_e": -0.2}]}], "rates": {"°C": [100, 200, 300, 400], "log10_rate_constant_cm3_per_molecule_and_s": {"ωB97M-V": [-25.2, -23.3, -22.0, -21.1], "PW6B95-D3(BJ)": [-24.6, -22.9, -21.7, -20.8], "PBE0-D3(BJ)": [-24.7, -22.9, -21.7, -20.9], "r²SCAN-D4": [-24.6, -22.8, -21.6, -20.8], "range": [0.6, 0.5, 0.4, 0.3]}, "ωB97M-V_log10_chance_per_collision": [-15.5, -13.7, -12.5, -11.6], "ωB97M-V_limited_at_300_°C_by": "a saddle", "ωB97M-V_tunnelling_factor_at_the_highest_saddle": [1.2, 1.1, 1.1, 1.1]}, "doubts": ["A single product has to lose its energy in collisions, so at a reactor's low pressure the rate can be far lower, or the product may fall apart in another way.", "Only side-on paths were sought, and none by attack on the carbon's back or by radicals."], "run_times": ["search over shapes, conformers and spins, with the learned potential OrbMol-v2, 2 runs (25 to 33 atoms): 94 to 324 s each on 16 vCPUs (AMD EPYC, Intel Xeon).", "ωB97X-D3(BJ) relaxations and vibrations, and single points in four functionals, in PySCF, 2 runs (25 to 33 atoms): 3,634 to 12,345 s each on 16 vCPUs (AMD EPYC).", "search over shapes, conformers and spins, with the learned potential OrbMol-v2 (8 atoms): 19 s on 4 vCPUs (AMD EPYC).", "ωB97X-D3(BJ) relaxations and vibrations, and single points in four functionals, in PySCF (8 atoms): 100 s on 4 vCPUs (AMD EPYC).", "search for a reaction's path, with the learned potential OrbMol-v2, 2 runs (33 atoms): 2,555 to 3,128 s each on 16 vCPUs (AMD EPYC).", "ωB97X-D3(BJ) saddle search and vibrations, and single points in four functionals, in PySCF (33 atoms): 8,314 s on 16 vCPUs (AMD EPYC).", "ωB97X-D3(BJ) relaxation of a complex, its vibrations, and single points in four functionals, in PySCF (33 atoms): 11,166 s on 16 vCPUs (Intel Xeon)."]}